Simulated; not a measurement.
{"reaction": "Mo(CH2CHCH2)Cp(CO)2 + GeH4 → MoHCp(CO)2 + GeH3CH2CHCH2", "what": "Exchange of ligands in the gas: CH2CHCH2 on Mo changes places with H on the Ge of GeH4.", "abbreviations": {"Cp": "cyclopentadienyl, C5H5", "CH2CHCH2": "allyl"}, "about": "One reaction of two uncharged molecules in the gas. The first is a precursor for atomic layer or chemical vapour deposition, a fragment of one or the product of its earlier exchanges, and the other a co-reactant, etchant, by-product or radical that it may meet. Such reactions run where doses overlap, and are only analogues of those on a surface. The reaction was listed by rule, so the same pair may react faster in another way, and its molecules may never have been made. Each is taken as a monomer, though some, such as BH3 and many of Al's, dimerise. Formulas show which atoms are joined, and no multiple bonds.", "method": {"program": "PySCF 2.15.1, in Gaussian basis sets with density fitting. Elements beyond Kr have scalar-relativistic core potentials, and lighter ones no relativity.", "search": "The learned potential OrbMol-v2 searched each molecule's shapes, conformers and spins. It sought the path from random guesses with the bonds half made, and by drawing the free molecules together, and followed each saddle down on both sides. Isomers of one complex are taken to interconvert freely.", "structures": "The lowest few forms of each molecule and the lowest path's saddles were relaxed in ωB97X-D3(BJ), in def2-TZVP with def2-SVP on C and H. So were that path's intermediates, and the reactants' complex and the deepest one where the potential binds them by over 34 kJ/mol, in one whole spin. That functional also gave the harmonic vibrations (by finite differences), the dipoles, the Mayer bond orders and the Hirshfeld charges, whose free atoms are spherical, spin-restricted Hartree–Fock ones.", "energies": "Single points on those structures in def2-TZVPD, with no counterpoise correction. ωB97M-V is the main method, and each molecule has the spin that is lowest in it. Open shells are unrestricted, and so is a singlet saddle, pair's complex or molecule with a partly filled d shell, where ωB97X-D3(BJ) finds that lower. Those states were tested for stability only in that functional, from which the others start. The d⁰ molecules of Cr, Ru and Os were tested too, unless a doubt says otherwise, but are taken as open shells only where all four functionals prefer that by 8 kJ/mol or more, since exact exchange favours it. Other singlet molecules are restricted and untested. r²SCAN has no exact exchange, and usually puts barriers too low. Spin–orbit coupling is left out, but for the levels of free O, OH and halogen atoms, which are from separate first-order PBE0 runs in our DFT code.", "thermal_terms": "Ideal gases at 1 bar, of rigid rotors with unscaled harmonic vibrations, each in one conformer. The entropy of modes under about 100 cm⁻¹ is damped by Grimme's formula. All the methods share these terms.", "rates": "Transition-state theory from the free reactants over each saddle, with Eckart's tunnelling. That is in series with their meeting, as hard spheres 5 Å across, and with the products' parting, by detailed balance with such a meeting (or for a single product, with its falling apart at kT/h). They're forward rates, in the limit of high pressure, with any complex in a steady state. An error of 10 kJ/mol changes one eightfold at 300 °C. The shared entropies' error can be tenfold too, and isn't in the spread."}, "known_errors": ["Against measurements on small molecules, ωB97M-V missed three of our five marks. Its reaction enthalpies are off by 7 kJ/mol on average (8%) in 27 cases with no transition metal, which passed, and by 20 (24%) in 14 with one, which missed. Its 16 rates of abstraction are off threefold on average, which passed. Its 12 other rates are off twentyfold, and their changes between like cases by 106%, which missed. The worst are its only two of transition metals: Ti(NMe2)4 with NH3 is ten million times too slow, for no known reason, and Fe(CO)4 with H2, which changes spin, 20,000 times too fast. Its 20 activation energies are off by 7 kJ/mol (42%), which missed. In that order CCSD(T), which lacks that Ti case, is off by 6%, 16%, elevenfold, eightfold and 21%. Four more cases have no calculated rate. Nearly all the rates are of silanes and germanes, and none is of Mo, W, Ru, Rh or Ir, nor of an exchange between centres, a silylation, an addition to an oxo or a transfer of O.", "In 47 random cases with a rate, most of them small, a separate search from other random starts gave one over ten times higher in 1 (2%), by 300,000 times, and over ten times lower in 2.", "DFT refines only the potential's lowest saddle for a stage, unless that fails. "], "molecules": {"Mo(CH2CHCH2)Cp(CO)2": {"spin": "singlet", "reacting_bonds": ["Mo–C 2.20 Å, order 0.59; summed over that group's 3 donor atoms, 1.98"], "charges_e": ["Mo +0.38"], "dipole_D": 3.95, "symmetry_number": 1}, "GeH4": {"spin": "singlet", "reacting_bonds": ["Ge–H 1.53 Å, order 0.96"], "charges_e": ["Ge +0.24"], "dipole_D": 0.0, "symmetry_number": 12}, "MoHCp(CO)2": {"spin": "singlet", "other_spins_over_it_kJ_mol": {"triplet": {"ωB97M-V": 9.6, "PW6B95-D3(BJ)": 25.3, "PBE0-D3(BJ)": 18.6, "r²SCAN-D4": 17.5}}, "reacting_bonds": ["Mo–H 1.67 Å, order 0.80"], "charges_e": ["Mo +0.36"], "dipole_D": 3.51, "symmetry_number": 1}, "GeH3CH2CHCH2": {"spin": "singlet", "reacting_bonds": ["Ge–C 1.96 Å, order 0.98"], "charges_e": ["Ge +0.28"], "dipole_D": 0.48, "symmetry_number": 1}}, "reaction_enthalpy_at_298_K_kJ_mol": {"ωB97M-V": 156.5, "PW6B95-D3(BJ)": 162.2, "PBE0-D3(BJ)": 164.1, "r²SCAN-D4": 166.3, "range": "9.8 kJ/mol, 6% of their mean size", "signs": "agree"}, "of_which_zero_point_kJ_mol": -3.5, "reaction_entropy_at_298_K_J_mol_K": 66.7, "ωB97M-V_reaction_free_energy_at_1_bar_kJ_mol": {"100 °C": 131.7, "200 °C": 125.2, "300 °C": 118.6, "400 °C": 112.0}, "paths": [{"whole_spin": "singlet", "tries": 240, "path": "The lowest found. A lower one may exist.", "stages": [{"imaginary_mode_cm-1": "99i", "enthalpy_over_the_free_reactants_at_298_K_kJ_mol": {"ωB97M-V": 150.8, "PW6B95-D3(BJ)": 147.2, "PBE0-D3(BJ)": 153.6, "r²SCAN-D4": 150.2, "range": "6.4 kJ/mol, 4% of their mean size", "signs": "agree"}, "of_which_zero_point_kJ_mol": -0.7, "entropy_at_298_K_J_mol_K": -121.4, "parting": ["Mo–C 2.23 Å, order 0.85; summed over that group's 3 donor atoms, 1.05", "Ge–H 1.54 Å, order 0.89"], "forming": ["Mo–H 2.65 Å, order 0.07", "Ge–C 3.82 Å, order 0.00"], "charge_on_the_first_reactants_atoms_e": -0.03, "structure_Å": "Mo 0.00 0.00 0.00; C -0.71 2.03 0.57; H -1.17 2.53 -0.29; H -1.44 2.00 1.39; C 0.57 2.66 0.97; H 0.85 2.54 2.02; C 1.45 3.30 0.18; H 2.39 3.70 0.59; H 1.26 3.49 -0.88; C 0.32 -0.16 2.35; H 0.08 0.64 3.04; C 1.58 -0.40 1.76; H 2.48 0.19 1.91; C 1.46 -1.54 0.91; H 2.27 -2.00 0.34; C 0.11 -2.01 0.99; H -0.29 -2.91 0.51; C -0.60 -1.14 1.86; H -1.64 -1.23 2.16; C -1.81 -0.09 -0.68; O -2.91 -0.21 -1.02; C 0.28 -0.94 -1.73; O 0.38 -1.57 -2.69; Ge 0.02 2.07 -3.14; H 0.89 1.50 -2.00; H -0.35 0.94 -4.10; H -1.23 2.73 -2.56; H 0.86 3.13 -3.88"}, {"saddle_between": "an intermediate that of the reacting bonds has only the old Mo–C and the new Mo–H and the products' complex, by descents on the potential, whose saddle is like this one", "imaginary_mode_cm-1": "220i", "enthalpy_over_the_free_reactants_at_298_K_kJ_mol": {"ωB97M-V": 158.7, "PW6B95-D3(BJ)": 159.0, "PBE0-D3(BJ)": 159.9, "r²SCAN-D4": 165.7, "range": "7.0 kJ/mol, 4% of their mean size", "signs": "agree"}, "of_which_zero_point_kJ_mol": 3.8, "entropy_at_298_K_J_mol_K": -146.0, "parting": ["Mo–C 2.49 Å, order 0.40", "Ge–H 2.47 Å, order 0.06"], "forming": ["Mo–H 1.70 Å, order 0.80", "Ge–C 2.15 Å, order 0.65"], "other_bonds_between_the_two": ["Mo–Ge 2.86 Å, order 0.34"], "charge_on_the_first_reactants_atoms_e": 0.08, "structure_Å": "Mo 0.00 0.00 0.00; C -1.88 2.79 -3.48; H -2.02 3.87 -3.65; H -2.36 2.10 -4.18; C -1.14 2.35 -2.46; H -0.69 3.07 -1.77; C -0.90 0.91 -2.14; H 0.19 0.79 -2.04; H -1.18 0.24 -2.96; C 1.70 -1.51 -0.67; H 1.51 -2.40 -1.27; C 1.61 -1.41 0.75; H 1.36 -2.23 1.43; C 1.95 -0.08 1.13; H 2.04 0.30 2.15; C 2.25 0.65 -0.07; H 2.58 1.69 -0.13; C 2.11 -0.24 -1.16; H 2.27 0.00 -2.21; C -1.13 -0.63 1.45; O -1.77 -1.04 2.32; C -0.49 1.75 0.80; O -0.73 2.74 1.34; Ge -2.65 0.53 -0.95; H -0.99 -1.26 -0.56; H -3.46 0.52 -2.28; H -2.96 1.87 -0.27; H -3.29 -0.61 -0.14"}], "lowest_complexes_found": [{"what": "the products' complex", "enthalpy_over_the_free_reactants_at_298_K_kJ_mol": {"ωB97M-V": 25.7, "PW6B95-D3(BJ)": 26.5, "PBE0-D3(BJ)": 10.6, "r²SCAN-D4": 16.1, "range": "15.9 kJ/mol, 81% of their mean size", "signs": "agree"}, "entropy_at_298_K_J_mol_K": -146.1, "parting": ["Mo–C 2.25 Å, order 0.77; summed over that group's 3 donor atoms, 1.46", "Ge–H 3.20 Å, order 0.00"], "forming": ["Mo–H 1.76 Å, order 0.52", "Ge–C 1.95 Å, order 1.01"], "other_bonds_between_the_two": ["C–H 1.38 Å, order 0.41"], "charge_on_the_first_reactants_atoms_e": -0.08}, {"what": "an intermediate that of the reacting bonds has only the old Mo–C and the new Mo–H", "enthalpy_over_the_free_reactants_at_298_K_kJ_mol": {"ωB97M-V": 75.7, "PW6B95-D3(BJ)": 84.2, "PBE0-D3(BJ)": 81.5, "r²SCAN-D4": 89.2, "range": "13.5 kJ/mol, 16% of their mean size", "signs": "agree"}, "entropy_at_298_K_J_mol_K": -129.9, "parting": ["Mo–C 2.28 Å, order 0.92; summed over that group's 3 donor atoms, 0.99", "Ge–H 2.38 Å, order 0.08"], "forming": ["Mo–H 1.70 Å, order 0.72", "Ge–C 3.03 Å, order 0.02"], "other_bonds_between_the_two": ["Mo–Ge 2.56 Å, order 0.83", "C–Ge 3.05 Å, order 0.12"], "charge_on_the_first_reactants_atoms_e": 0.17}]}], "rates": {"°C": [100, 200, 300, 400], "log10_rate_constant_cm3_per_molecule_and_s": {"ωB97M-V": [-36.3, -31.5, -28.3, -26.0], "PW6B95-D3(BJ)": [-36.4, -31.5, -28.3, -26.1], "PBE0-D3(BJ)": [-36.5, -31.6, -28.4, -26.1], "r²SCAN-D4": [-37.3, -32.2, -28.9, -26.6], "range": [1.0, 0.7, 0.6, 0.6]}, "ωB97M-V_log10_chance_per_collision": [-26.8, -22.0, -18.8, -16.6], "ωB97M-V_limited_at_300_°C_by": "a saddle", "ωB97M-V_tunnelling_factor_at_the_highest_saddle": [1.0, 1.0, 1.0, 1.0]}, "run_times": ["search over shapes, conformers and spins, with the learned potential OrbMol-v2, 4 runs (5 to 23 atoms): 10 to 249 s each on 4 vCPUs (AMD EPYC, Intel Xeon).", "ωB97X-D3(BJ) relaxations and vibrations, and single points in four functionals, in PySCF, 2 runs (16 to 23 atoms): 2,942 to 6,035 s each on 8 vCPUs (AMD EPYC, Intel Xeon).", "ωB97X-D3(BJ) relaxations and vibrations, and single points in four functionals, in PySCF, 2 runs (5 to 12 atoms): 24 to 254 s each on 4 vCPUs (AMD EPYC).", "search for a reaction's path, with the learned potential OrbMol-v2, 2 runs (28 atoms): 1,944 to 3,957 s each on 16 vCPUs (AMD EPYC).", "ωB97X-D3(BJ) saddle search and vibrations, and single points in four functionals, in PySCF, 2 runs (28 atoms): 4,829 to 5,757 s each on 16 vCPUs (AMD EPYC).", "ωB97X-D3(BJ) relaxation of a complex, its vibrations, and single points in four functionals, in PySCF, 2 runs (28 atoms): 6,703 to 10,178 s each on 16 vCPUs (AMD EPYC)."]}